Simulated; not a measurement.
{"formula": "GaAl2B28", "space_group": "P1", "property": "orbital make-up of the electronic states", "method": {"name": "r²SCAN, with Löwdin's projections of the states", "program": "our DFT code", "known_error": "In our tests on 61 crystals, our DFT code and VASP agreed within 0.05 eV on a centre and 1 point on a share nine times in ten, but another choice of orbitals often changes a share by 10 to 60% of itself, and typically moves a centre by 0.1 eV, or by 0.3 for an early metal's d and 0.7 for a metal's p."}, "notes": ["Our DFT code projects the states on free atoms' orbitals, made orthogonal by Löwdin's method, and our own script averages over energy, so counts and shares are approximate.", "A shell's centre is the mean energy of the middle 80% of its filled states, over all its element's atoms, and its marks are the means around their 10% and 90% points. Its count includes its share of the bonds, so a formally empty shell has one too.", "Energies are from the Fermi level, and states are counted down to −17 eV. A shell may have gaps between its marks, so its centre is a mean and needn't be a level. Weight in a distant band can pull a mark far out, and the centre too.", "Densities of states are of both spins, and are converged to about 5%, except beside narrow peaks and in dips. Those at the Fermi level are averaged over about 0.1 eV, so beside a steep edge they take in its tail.", "The rest of the states lies in shells that aren't named, such as most elements' outer s, or in no orbital, as between the atoms."], "caution": "The crystal's structure or ground state is in some doubt; see the notes after the results.", "values": {"filled_shells": {"Ga 4s": {"electrons_per_atom": 1.1, "centre_eV": -4.15, "lower_mark_eV": -10.6, "upper_mark_eV": -0.2}, "Ga 4p": {"electrons_per_atom": 1.1, "centre_eV": -6.45, "lower_mark_eV": -13.1, "upper_mark_eV": -2.1}, "Al 3p": {"electrons_per_atom": 1.3, "centre_eV": -8.1, "lower_mark_eV": -13.9, "upper_mark_eV": -2.8}, "B 2p": {"electrons_per_atom": 2.4, "centre_eV": -5.36, "lower_mark_eV": -11.7, "upper_mark_eV": -1.6}}, "states_at_the_fermi_level_per_eV_per_atom": 0.031, "mean_states_per_eV_per_atom_in_ranges_from_the_fermi_level": {"−1.5 to 0 eV": 0.14, "−0.3 to 0 eV": 0.076, "0 to 0.3 eV": 0.059, "0 to 1.5 eV": 0.046}, "shares_at_the_fermi_level_percent": {"B 2p": 47, "Ga 4s": 33, "Ga 4p": 5, "Al 3p": 2, "the rest": 12}, "states_at_the_fermi_level_per_eV_per_atom_of_its_element": {"Ga 4s": 0.31, "Ga 4p": 0.046, "Al 3p": 0.012, "B 2p": 0.016}}, "structure": {"cell": {"a": 7.162, "b": 7.196, "c": 10.964, "alpha": 102.6, "beta": 101.35, "gamma": 111.44}, "sites": [["Ga", "1a", 0.0059, -0.001, 0.0062], ["Ga", "1a", 0.2297, 0.5382, 0.2877], ["Al", "1a", 0.5668, 0.1898, 0.6179], ["Al", "1a", 0.5873, 0.4721, 0.8845], ["Al", "1a", 0.6151, 0.759, 0.1435], ["Al", "1a", 0.9464, 0.5277, 0.5786], ["B", "1a", 0.1972, 0.2559, 0.4279], ["B", "1a", 0.1974, 0.1013, 0.2709], ["B", "1a", 0.1995, 0.5999, 0.7728], ["B", "1a", 0.2004, 0.7574, 0.9294], ["B", "1a", 0.22, 0.1136, 0.5456], ["B", "1a", 0.2205, 0.3599, 0.7962], ["B", "1a", 0.2206, 0.6092, 0.0444], ["B", "1a", 0.2266, 0.8715, 0.2967], ["B", "1a", 0.2347, 0.3689, 0.9634], ["B", "1a", 0.2417, 0.8774, 0.4646], ["B", "1a", 0.3542, 0.6099, 0.9248], ["B", "1a", 0.3596, 0.1178, 0.4218], ["B", "1a", 0.3669, 0.2776, 0.7059], ["B", "1a", 0.3671, 0.6772, 0.6749], ["B", "1a", 0.3696, 0.5223, 0.5206], ["B", "1a", 0.3723, 0.0192, 0.0216], ["B", "1a", 0.3733, 0.1798, 0.18], ["B", "1a", 0.3644, 0.7788, 0.2046], ["B", "1a", 0.4035, 0.2853, 0.0477], ["B", "1a", 0.4084, 0.7918, 0.5477], ["B", "1a", 0.5108, 0.5173, 0.6746], ["B", "1a", 0.5101, 0.0197, 0.177], ["B", "1a", 0.5598, 0.1886, 0.9656], ["B", "1a", 0.5617, 0.4383, 0.2156], ["B", "1a", 0.5636, 0.9407, 0.7173], ["B", "1a", 0.569, 0.6971, 0.4687], ["B", "1a", 0.566, 0.1759, 0.8052], ["B", "1a", 0.568, 0.6727, 0.3079], ["B", "1a", 0.6288, 0.787, 0.957], ["B", "1a", 0.6283, 0.5261, 0.5471], ["B", "1a", 0.6353, 0.2893, 0.4571], ["B", "1a", 0.6298, 0.7715, 0.7957], ["B", "1a", 0.6319, 0.0237, 0.048], ["B", "1a", 0.6365, 0.2725, 0.2978], ["B", "1a", 0.6855, 0.4436, 0.0899], ["B", "1a", 0.6905, 0.9509, 0.5876], ["B", "1a", 0.7905, 0.1737, 0.2165], ["B", "1a", 0.7931, 0.6827, 0.7161], ["B", "1a", 0.8269, 0.191, 0.5539], ["B", "1a", 0.826, 0.2826, 0.0838], ["B", "1a", 0.8282, 0.4405, 0.2413], ["B", "1a", 0.83, 0.6875, 0.0571], ["B", "1a", 0.8254, 0.9469, 0.7433], ["B", "1a", 0.8276, 0.7904, 0.5869], ["B", "1a", 0.8382, 0.3527, 0.8375], ["B", "1a", 0.8378, 0.8535, 0.3431], ["B", "1a", 0.9562, 0.0911, 0.3001], ["B", "1a", 0.9617, 0.5967, 0.8002], ["B", "1a", 0.97, 0.1024, 0.4666], ["B", "1a", 0.9734, 0.3514, 0.7195], ["B", "1a", 0.973, 0.5989, 0.9657], ["B", "1a", 0.9747, 0.8529, 0.2204], ["B", "1a", 0.9951, 0.2075, 0.8336], ["B", "1a", 0.9948, 0.3646, 0.9897], ["B", "1a", 0.9987, 0.7106, 0.335], ["B", "1a", 1.0012, 0.8635, 0.4925]], "relaxed_in": "r²SCAN", "starting_structure": "a guess, made by putting other elements into another crystal's structure, and relaxing or resizing it with learned potentials"}, "ground_state": {"method": "r²SCAN", "program": "our DFT code", "energy_above_hull_meV_per_atom": 7, "magnetic_order": "none"}, "notes_on_the_results": {"notes": ["Within 1.5 eV of the Fermi level the density of states, per eV and atom and averaged over about 0.1 eV, is highest (0.32) at the lower end of that range. Within 1.5 eV of the Fermi level it is lowest (0.004) at +0.70 eV.", "The remaining notes are on the crystal's structure and ground state.", "The ground state's bands, in r²SCAN, touch or overlap only slightly, and that functional can close a real gap."]}, "run_times": {"this_property": ["Our DFT code, r²SCAN single point with density of states (62 atoms, 144 k-points, 847-point k-mesh for the density of states): 12 min on 16 vCPUs (AMD EPYC)."]}}